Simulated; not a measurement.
{"material": "Pm-3m ThTe(110) on Pnma YF₃(010)", "family": "metals on semiconductors and insulators", "design": {"substrate": "YF3", "film": "ThTe", "fit": 1}, "method": "One abrupt interface between two stoichiometric slabs in vacuum, at 0 K, with the film strained to the substrate. Indices are on the axes of each space group's standard setting. Each crystal was relaxed beforehand in r²SCAN+rVV10 in VASP. The learned potential PET-MAD ranked its faces and endings, and with D3 chose the arrangement, and but for magnetic metals and some other magnets set the film's thinning and inner displacements and each slab's far face, which DFT holds as they are. r²SCAN+rVV10 in our DFT code (PAW, 480 eV, dipole correction) relaxed up to 6 Å on each side of the interface, and the same atoms of each slab alone, for up to three pairs of endings. The values are those of the pair with the highest work of separation less the cost of its two cuts, which is the potential's less what the bare slabs gain in DFT. Band edges are those of the unstrained bulk crystals in HSE06, plus any spin–orbit shift from r²SCAN in VASP, lined up by the atoms' potentials in each slab's middle, and followed to the interface along any field there.", "check_against_measurements": {"summary": "The barriers were compared with published measurements on 249 pairs, whatever face was measured and with a pair's two barriers related by its measured gap, and were 0.45 eV off for electrons and 0.53 for holes (root mean square), with the largest misses on wide gaps. Their differences between two substrates under one metal beat predicting none, though for electrons only narrowly without the gaps of over 5 eV, but those between two metals on one substrate didn't: they were 0.44 eV off against 0.38, though 70% of those measured at 0.2 eV or more had the right sign. The works were compared with those of 62 pairs, mostly from liquid drops on ceramics or glass and then raised by 28% (the median by which the solid metals' calculated surface energies exceed their liquids' measured surface tensions), and were 0.76 J/m² too high on average, most of all on nitrides, SiC and diamond, and their differences were worse than predicting none (1.04 against 0.54 J/m²). The dipole is unchecked. Where two metals' barriers were calculated to differ by 0.65 eV or more, the measured difference was typically a third of that, so a ranking of metals is the calculation's, and may not hold in real contacts. The 25 electron barriers that were calculated at 0.6 eV or less, with 1.5 eV or more for holes, were 0.5 eV too low on average. About a fifth of the library was added after this comparison: most of its magnets, ordered alloys and semimetals, every crystal of over 24 atoms, and those with Pr, Nd or a noble gas. Eleven electron barriers with those metals, seven of them Cr's, were then 0.77 eV off, or 0.43 without Cr on BN, which was 2.2 eV too low. Three more were stopped unfinished.", "properties": {"electron barrier": {"bar": "missed, with an error in a change of substrate of 0.63 eV, against a bar of 0.40 and 1.31 for predicting no change", "least_change_taken_as_resolved": "0.65 eV"}, "hole barrier": {"bar": "missed, with an error in a change of substrate of 0.80 eV, against a bar of 0.40 and 1.71 for predicting no change", "least_change_taken_as_resolved": "0.8 eV"}}, "failed": {"a barrier's change between two metals on one substrate": "an error of 0.44 eV, against a bar of 0.40 and 0.38 for predicting no change", "work of separation": "an error in a change of 1.04 J/m², against a bar of 0.45 and 0.54 for predicting no change"}}, "warnings": ["Nothing tests whether the two crystals would react, or whether this interface could be grown. Other faces, endings or oxygen contents can give very different values."], "caution": "Some of these results are doubtful; see the notes after them.", "substrate": {"formula": "YF3", "space_group": "Pnma", "lattice_lengths_A": [6.37, 6.835, 4.34], "face": "(010)", "cells_in_the_ending": 1, "outer_planes_before_relaxing": "F₂, Y₂F₂ at 1.3 Å, F₂ at 2.6 Å", "hse06_gap_eV": 10.31, "r2scan_rvv10_gap_without_spin_orbit_coupling_eV": 8.72, "spin_orbit_coupling_included": true, "bare_ionisation_energy_eV": 10.79, "bare_electron_affinity_eV": 0.48}, "film": {"formula": "ThTe", "space_group": "Pm-3m", "lattice_lengths_A": [3.852, 3.852, 3.852], "face": "(110)", "cells_in_the_ending": 1, "outer_planes_before_relaxing": "ThTe, ThTe at 2.7 Å", "note": "The lattice lengths are the unstrained crystal's, and the bare levels the strained film's.", "bare_work_function_eV": 2.62}, "fit": "4 cells of ThTe(110) on 3 of YF₃(010), with [001] along [101], in 82.9 Å² and 184 atoms; the film is strained by +1.3% and −2.4% in the plane and +0.6% along its normal", "values": {"electron_barrier_eV": 1.96, "hole_barrier_eV": 8.36, "work_of_separation_J_per_m2": 0.5, "shortest_distance_across_A": 2.25, "interface_dipole_eV": 0.18}, "standard_errors": {}, "definitions": {"electron_barrier_eV": "The substrate's conduction edge less the Fermi level.", "hole_barrier_eV": "The Fermi level less the substrate's valence edge.", "work_of_separation_J_per_m2": "The energy to part the interface into two relaxed slabs, with the film still strained.", "shortest_distance_across_A": "The shortest distance between an atom of the substrate and one of the film.", "interface_dipole_eV": "How far joining raises the film's levels against the substrate's, from where a common vacuum level puts them."}, "search": ["the learned potential PET-MAD, with D3's dispersion, relaxed 32 placings, and has a work of separation of 0.74 J/m² for this one", "YF₃ ends, before relaxing and in one cell of its face, in F₂, Y₂F₂ at 1.3 Å, F₂ at 2.6 Å", "ThTe ends, before relaxing and in one cell of its face, in ThTe, ThTe at 2.7 Å"], "other_endings": [], "bonding": "shortest distance across 2.25 Å (Th–F, the film's atom first); contacts within 1.17 times their covalent radii and 0.7 Å of both atoms' shortest: Th–F 6.0 per nm² at 2.25–3.02 Å, Te–Y 2.4 per nm² at 3.38–3.78 Å", "structure": {"cell_A": [[4.34, 6.37, 0.0], [-8.679, 6.37, 0.0], [0.0, 0.0, 48.0]], "symbols": "F F Y Y F F F F F F Y Y F F F F F F Y Y F F F F F F Y Y F F F F F F Y Y F F F F F F Y Y F F F F F F Y Y F F F F F F Y Y F F F F F F Y Y F F F F F F Y Y F F F F F F Y Y F F F F F F Y Y F F F F F F Y Y F F F F F F Y Y F F F F F F Y Y F F F F F F Y Y F F F F F F Y Y F F F F F F Y Y F F F F Th Te Th Te Th Te Th Te Th Te Th Te Th Te Th Te Th Te Th Te Th Te Th Te Th Te Th Te Th Te Th Te Th Te Th Te Th Te Th Te", "substrate_atoms": 144, "positions_from_the_learned_potential_A": [[-1.57, 10.56, 7.37], [-0.6, 7.38, 7.37], [-4.68, 5.56, 8.64], [-1.83, 8.74, 8.64], [-3.89, 9.69, 8.6], [-2.61, 6.5, 8.6], [-0.55, 7.42, 9.96], [-1.62, 10.61, 9.96], [-3.82, 11.7, 10.79], [-2.69, 8.51, 10.79], [-4.07, 7.21, 12.08], [-2.45, 10.39, 12.08], [-0.37, 9.42, 12.09], [-6.14, 6.23, 12.09], [-2.68, 8.5, 13.37], [-3.83, 11.68, 13.37], [-1.66, 10.61, 14.23], [-0.51, 7.43, 14.23], [-4.61, 5.54, 15.51], [-1.9, 8.72, 15.51], [-3.97, 9.69, 15.51], [-2.54, 6.5, 15.51], [-0.51, 7.43, 16.79], [-1.66, 10.61, 16.79], [-3.83, 11.68, 17.65], [-2.68, 8.5, 17.65], [-4.07, 7.2, 18.93], [-2.44, 10.39, 18.93], [-0.37, 9.42, 18.93], [-6.14, 6.24, 18.93], [-2.68, 8.5, 20.21], [-3.83, 11.68, 20.21], [-1.66, 10.61, 21.07], [-0.51, 7.43, 21.07], [-4.6, 5.51, 22.27], [-1.9, 8.69, 22.29], [-3.95, 9.69, 22.41], [-2.54, 6.47, 22.43], [-0.53, 7.34, 23.69], [-1.64, 10.61, 23.58], [-3.82, 11.77, 24.49], [-2.51, 8.51, 24.64], [-4.04, 7.28, 25.58], [-2.4, 10.55, 25.67], [-0.34, 9.42, 25.94], [-6.04, 6.33, 25.71], [-2.4, 9.69, 27.62], [-3.57, 11.89, 27.1], [2.77, 4.19, 7.37], [-4.94, 7.38, 7.37], [-4.68, 11.93, 8.64], [-6.17, 8.74, 8.64], [0.45, 3.32, 8.6], [-6.95, 6.5, 8.6], [-4.89, 7.42, 9.96], [2.72, 4.24, 9.96], [0.52, 5.33, 10.79], [-7.03, 8.51, 10.79], [0.27, 0.84, 12.08], [1.89, 4.02, 12.08], [-4.71, 9.42, 12.09], [2.54, 6.23, 12.09], [-7.02, 8.5, 13.37], [0.51, 5.31, 13.37], [2.68, 4.24, 14.23], [-4.85, 7.43, 14.23], [-4.61, 11.91, 15.51], [-6.24, 8.72, 15.51], [0.37, 3.32, 15.51], [-6.88, 6.5, 15.51], [-4.85, 7.43, 16.79], [2.68, 4.24, 16.79], [0.51, 5.31, 17.65], [-7.02, 8.5, 17.65], [0.27, 0.83, 18.93], [1.9, 4.02, 18.93], [-4.71, 9.42, 18.93], [2.54, 6.24, 18.93], [-7.02, 8.5, 20.21], [0.51, 5.31, 20.21], [2.68, 4.24, 21.07], [-4.85, 7.43, 21.07], [-4.59, 11.91, 22.3], [-6.26, 8.73, 22.29], [0.35, 3.32, 22.38], [-6.86, 6.51, 22.38], [-4.78, 7.45, 23.55], [2.7, 4.28, 23.64], [0.5, 5.27, 24.6], [-7.0, 8.57, 24.47], [0.36, 0.91, 25.78], [2.02, 4.07, 25.79], [-4.55, 9.53, 25.78], [2.65, 6.23, 25.96], [-6.92, 8.62, 26.93], [0.48, 5.29, 27.17], [-1.57, 4.19, 7.37], [-0.6, 1.01, 7.37], [-0.34, 5.56, 8.64], [-1.83, 2.38, 8.64], [-3.89, 3.32, 8.6], [1.73, 6.5, 8.6], [-0.55, 1.05, 9.96], [-1.62, 4.24, 9.96], [-3.82, 5.33, 10.79], [-2.69, 2.14, 10.79], [0.27, 7.21, 12.08], [-2.45, 4.02, 12.08], [-0.37, 3.05, 12.09], [-1.8, 6.23, 12.09], [-2.68, 2.13, 13.37], [-3.83, 5.31, 13.37], [-1.66, 4.24, 14.23], [-0.51, 1.06, 14.23], [-0.27, 5.54, 15.51], [-1.9, 2.35, 15.51], [-3.97, 3.32, 15.51], [1.8, 6.5, 15.51], [-0.51, 1.06, 16.79], [-1.66, 4.24, 16.79], [-3.83, 5.31, 17.65], [-2.68, 2.13, 17.65], [0.27, 7.2, 18.93], [-2.44, 4.02, 18.93], [-0.37, 3.05, 18.93], [-1.8, 6.24, 18.93], [-2.68, 2.13, 20.21], [-3.83, 5.31, 20.21], [-1.66, 4.24, 21.07], [-0.51, 1.06, 21.07], [-0.26, 5.5, 22.32], [-1.92, 2.33, 22.32], [-3.98, 3.29, 22.4], [1.8, 6.49, 22.39], [-0.51, 1.09, 23.66], [-1.7, 4.19, 23.73], [-3.89, 5.24, 24.71], [-2.73, 2.03, 24.6], [0.17, 7.12, 25.82], [-2.5, 3.86, 25.84], [-0.49, 3.0, 25.98], [-1.97, 6.21, 26.05], [1.54, 8.26, 27.22], [-4.3, 7.54, 27.65], [-4.65, 7.69, 40.28], [-1.39, 7.69, 40.63], [-2.47, 6.1, 37.78], [-3.56, 9.28, 37.73], [-4.64, 7.69, 35.03], [-1.39, 7.69, 35.03], [-2.44, 6.07, 32.33], [-3.55, 9.32, 32.35], [-4.66, 7.64, 29.9], [-1.33, 7.63, 29.65], [-0.31, 4.51, 40.28], [2.95, 4.51, 40.63], [1.87, 2.92, 37.78], [0.78, 6.1, 37.73], [-0.3, 4.5, 35.03], [2.95, 4.5, 35.03], [1.85, 2.94, 32.34], [0.82, 6.1, 32.3], [-0.24, 4.57, 29.67], [2.95, 4.48, 29.53], [-2.48, 10.88, 40.28], [-3.56, 4.51, 40.63], [-0.3, 9.29, 37.78], [-5.73, 6.1, 37.73], [-2.47, 10.87, 35.03], [-3.56, 4.5, 35.03], [-0.3, 9.29, 32.3], [-5.72, 6.03, 32.36], [-2.53, 10.87, 29.67], [-3.54, 4.54, 29.29], [1.86, 7.69, 40.28], [0.78, 1.32, 40.63], [4.04, 6.1, 37.78], [-1.39, 2.91, 37.73], [1.87, 7.69, 35.03], [0.78, 1.32, 35.03], [4.03, 6.11, 32.33], [-1.4, 2.96, 32.29], [1.89, 7.8, 29.71], [0.76, 1.3, 29.69]], "relaxed_positions_A": [[-1.57, 10.56, 7.37], [-0.6, 7.38, 7.37], [-4.68, 5.56, 8.64], [-1.83, 8.74, 8.64], [-3.89, 9.69, 8.6], [-2.61, 6.5, 8.6], [-0.55, 7.42, 9.96], [-1.62, 10.61, 9.96], [-3.82, 11.7, 10.79], [-2.69, 8.51, 10.79], [-4.07, 7.21, 12.08], [-2.45, 10.39, 12.08], [-0.37, 9.42, 12.09], [-6.14, 6.23, 12.09], [-2.68, 8.5, 13.37], [-3.83, 11.68, 13.37], [-1.66, 10.61, 14.23], [-0.51, 7.43, 14.23], [-4.61, 5.54, 15.51], [-1.9, 8.72, 15.51], [-3.97, 9.69, 15.51], [-2.54, 6.5, 15.51], [-0.51, 7.43, 16.79], [-1.66, 10.61, 16.79], [-3.83, 11.68, 17.65], [-2.68, 8.5, 17.65], [-4.07, 7.2, 18.93], [-2.44, 10.39, 18.93], [-0.37, 9.42, 18.93], [-6.14, 6.24, 18.93], [-2.68, 8.5, 20.21], [-3.83, 11.68, 20.21], [-1.66, 10.61, 21.07], [-0.51, 7.43, 21.07], [-4.6, 5.52, 22.33], [-1.88, 8.71, 22.33], [-3.94, 9.7, 22.37], [-2.54, 6.5, 22.38], [-0.53, 7.37, 23.65], [-1.64, 10.61, 23.56], [-3.8, 11.78, 24.44], [-2.55, 8.51, 24.57], [-4.01, 7.22, 25.6], [-2.41, 10.53, 25.67], [-0.39, 9.36, 25.89], [-6.03, 6.3, 25.61], [-2.54, 9.63, 27.57], [-3.58, 11.87, 27.02], [2.77, 4.19, 7.37], [-4.94, 7.38, 7.37], [-4.68, 11.93, 8.64], [-6.17, 8.74, 8.64], [0.45, 3.32, 8.6], [-6.95, 6.5, 8.6], [-4.89, 7.42, 9.96], [2.72, 4.24, 9.96], [0.52, 5.33, 10.79], [-7.03, 8.51, 10.79], [0.27, 0.84, 12.08], [1.89, 4.02, 12.08], [-4.71, 9.42, 12.09], [2.54, 6.23, 12.09], [-7.02, 8.5, 13.37], [0.51, 5.31, 13.37], [2.68, 4.24, 14.23], [-4.85, 7.43, 14.23], [-4.61, 11.91, 15.51], [-6.24, 8.72, 15.51], [0.37, 3.32, 15.51], [-6.88, 6.5, 15.51], [-4.85, 7.43, 16.79], [2.68, 4.24, 16.79], [0.51, 5.31, 17.65], [-7.02, 8.5, 17.65], [0.27, 0.83, 18.93], [1.9, 4.02, 18.93], [-4.71, 9.42, 18.93], [2.54, 6.24, 18.93], [-7.02, 8.5, 20.21], [0.51, 5.31, 20.21], [2.68, 4.24, 21.07], [-4.85, 7.43, 21.07], [-4.61, 11.94, 22.35], [-6.23, 8.75, 22.33], [0.37, 3.33, 22.33], [-6.86, 6.52, 22.35], [-4.78, 7.45, 23.55], [2.71, 4.28, 23.62], [0.54, 5.29, 24.54], [-7.02, 8.57, 24.43], [0.35, 0.91, 25.8], [2.01, 4.06, 25.82], [-4.58, 9.52, 25.69], [2.64, 6.22, 25.86], [-6.92, 8.59, 26.88], [0.51, 5.3, 27.1], [-1.57, 4.19, 7.37], [-0.6, 1.01, 7.37], [-0.34, 5.56, 8.64], [-1.83, 2.38, 8.64], [-3.89, 3.32, 8.6], [1.73, 6.5, 8.6], [-0.55, 1.05, 9.96], [-1.62, 4.24, 9.96], [-3.82, 5.33, 10.79], [-2.69, 2.14, 10.79], [0.27, 7.21, 12.08], [-2.45, 4.02, 12.08], [-0.37, 3.05, 12.09], [-1.8, 6.23, 12.09], [-2.68, 2.13, 13.37], [-3.83, 5.31, 13.37], [-1.66, 4.24, 14.23], [-0.51, 1.06, 14.23], [-0.27, 5.54, 15.51], [-1.9, 2.35, 15.51], [-3.97, 3.32, 15.51], [1.8, 6.5, 15.51], [-0.51, 1.06, 16.79], [-1.66, 4.24, 16.79], [-3.83, 5.31, 17.65], [-2.68, 2.13, 17.65], [0.27, 7.2, 18.93], [-2.44, 4.02, 18.93], [-0.37, 3.05, 18.93], [-1.8, 6.24, 18.93], [-2.68, 2.13, 20.21], [-3.83, 5.31, 20.21], [-1.66, 4.24, 21.07], [-0.51, 1.06, 21.07], [-0.27, 5.5, 22.37], [-1.91, 2.36, 22.4], [-3.98, 3.3, 22.35], [1.79, 6.52, 22.36], [-0.52, 1.09, 23.64], [-1.66, 4.23, 23.68], [-3.84, 5.23, 24.6], [-2.73, 2.08, 24.58], [0.21, 7.12, 25.8], [-2.52, 3.88, 26.04], [-0.46, 3.01, 25.87], [-1.92, 6.24, 25.99], [1.55, 8.2, 27.17], [-4.52, 7.62, 27.57], [-4.68, 7.67, 40.28], [-1.42, 7.67, 40.63], [-2.51, 6.08, 37.78], [-3.59, 9.26, 37.73], [-4.67, 7.67, 35.03], [-1.42, 7.67, 35.03], [-2.48, 6.05, 32.27], [-3.59, 9.28, 32.34], [-4.7, 7.66, 29.81], [-1.4, 7.59, 29.56], [-0.34, 4.49, 40.28], [2.92, 4.49, 40.63], [1.83, 2.9, 37.78], [0.75, 6.08, 37.73], [-0.33, 4.48, 35.03], [2.92, 4.48, 35.03], [1.8, 2.91, 32.29], [0.76, 6.08, 32.29], [-0.34, 4.47, 29.58], [2.89, 4.48, 29.47], [-2.51, 10.86, 40.28], [-3.59, 4.49, 40.63], [-0.34, 9.26, 37.78], [-5.76, 6.08, 37.73], [-2.5, 10.85, 35.03], [-3.59, 4.48, 35.03], [-0.33, 9.24, 32.26], [-5.76, 6.02, 32.32], [-2.55, 10.81, 29.65], [-3.63, 4.53, 29.16], [1.83, 7.67, 40.28], [0.75, 1.3, 40.63], [4.0, 6.08, 37.78], [-1.42, 2.89, 37.73], [1.84, 7.67, 35.03], [0.75, 1.3, 35.03], [3.99, 6.09, 32.28], [-1.44, 2.92, 32.25], [1.83, 7.74, 29.64], [0.72, 1.26, 29.62]], "largest_force_eV_per_A": 0.057}, "notes_on_the_results": {"known_limit": "The crystals have begun to react or mix, which the values include, where atoms have lost at least half of their shortest bonds to their own crystal and are bonded to the other: 2 F of YF₃ (from Y to Th). Against measurements of liquid metals on crystals with a gap, this method's works of separation did worse than predicting no change. They are those of ideal, clean faces, and can be many times the measured ones, above all on diamond, SiC and nitrides.", "warnings": ["The joined cell has rearranged, moving an atom of F in YF₃ by 2.5 Å, and another search could end elsewhere."]}, "run_times": ["structure search with the learned potential PET-MAD and D3 (184 atoms): 352 s on 16 vCPUs (AMD EPYC).", "r²SCAN+rVV10 potentials and edges of a bulk crystal in our DFT code (16 atoms): 5 s on 16 vCPUs (AMD EPYC).", "HSE06 band edges of a bulk crystal in our DFT code (16 atoms): 9 s on 16 vCPUs (Intel Xeon).", "r²SCAN+rVV10 relaxation of a slab in our DFT code, 3 runs (40 to 184 atoms): 46 to 1,032 s each on 16 vCPUs (AMD EPYC, Intel Xeon).", "r²SCAN+rVV10 single point of a slab in our DFT code (184 atoms): 708 s on 60 vCPUs (Intel Xeon).", "r²SCAN+rVV10 single point of a slab in our DFT code, 2 runs (40 to 144 atoms): 82 to 160 s each on 16 vCPUs (AMD EPYC, Intel Xeon)."]}